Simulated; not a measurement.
{"material": "I4/mmm Ba₂ZrS₄(001) on Fddd Sc₂Te₃(001)", "family": "junctions of semiconductors and insulators", "design": {"substrate": "Sc2Te3", "film": "Ba2ZrS4", "fit": 1}, "method": "One abrupt interface between two stoichiometric slabs in vacuum, at 0 K, with the film strained to the substrate. Indices are on the axes of each space group's standard setting. Each crystal was relaxed beforehand in r²SCAN+rVV10 in VASP. The learned potential PET-MAD ranked its faces and endings, and with D3 chose the arrangement, and but for magnetic metals and some other magnets set the film's thinning and inner displacements and each slab's far face, which DFT holds as they are. r²SCAN+rVV10 in our DFT code (PAW, 480 eV, dipole correction) relaxed up to 6 Å on each side of the interface, and the same atoms of each slab alone, for up to three pairs of endings. The values are those of the pair with the highest work of separation less the cost of its two cuts, which is the potential's less what the bare slabs gain in DFT. Band edges are those of the unstrained bulk crystals in HSE06, plus any spin–orbit shift from r²SCAN in VASP, lined up by the atoms' potentials in each slab's middle, and followed to the interface along any field there.", "check_against_measurements": {"summary": "The valence offsets were compared with published measurements on 103 pairs, whatever face was measured, and the conduction offsets on 40, many of them derived from measured gaps. They were 0.91 and 0.93 eV off (root mean square). Half of the valence offsets were within 0.38 eV, but 19 missed by over 1 eV, and the worst by 3.9 eV. Sorted afterwards, those with a face that is said to be made neutral by a partly filled plane, or with a warning of a field, did no better than predicting no change, and those with a gap of over 6 eV were about 1.2 eV off. The work and the dipole are unchecked. About a fifth of the library was added after this comparison: most of its magnets, ordered alloys and semimetals, every crystal of over 24 atoms, and those with Pr, Nd or a noble gas.", "properties": {"valence offset": {"bar": "missed, with a mean error in a change of 0.92 eV, against a bar of 0.35 and 1.76 for predicting no change", "least_change_taken_as_resolved": "0.95 eV"}, "conduction offset": {"bar": "missed, with a mean error in a change of 0.70 eV, against a bar of 0.35 and 1.42 for predicting no change", "least_change_taken_as_resolved": "0.95 eV"}}}, "known_limit": "Our DFT code often warns that a k-mesh, which is shifted off Γ, lacks the crystal's symmetry. For 107 bulk crystals with that warning, the HSE06 gaps were within 0.1 eV of VASP's. Its effect on the slabs is untested.", "warnings": ["Nothing tests how far the two crystals would react in time, or whether this interface could be grown. Other faces, endings or oxygen contents can give very different values."], "caution": "Some of these results are doubtful; see the notes after them.", "substrate": {"formula": "Sc2Te3", "space_group": "Fddd", "lattice_lengths_A": [8.261, 11.688, 24.725], "face": "(001)", "cells_in_the_ending": 1, "outer_planes_before_relaxing": "ScTe₂, Sc₂Te₂ at 2.1 Å", "on_the_relaxed_bare_face": "each element's outermost atom lies at a depth of 0.0 Å for Te and 0.5 Å for Sc", "hse06_gap_eV": 0.33, "r2scan_rvv10_gap_without_spin_orbit_coupling_eV": 0.25, "spin_orbit_coupling_included": true, "bare_ionisation_energy_eV": 4.73, "bare_electron_affinity_eV": 4.4}, "film": {"formula": "Ba2ZrS4", "space_group": "I4/mmm", "lattice_lengths_A": [4.958, 4.958, 15.764], "face": "(001)", "cells_in_the_ending": 1, "outer_planes_before_relaxing": "S, Ba at 0.3 Å, ZrS₂ at 2.6 Å", "on_the_relaxed_bare_face": "each element's outermost atom lies at a depth of 0.0 Å for S, 0.4 Å for Ba and 2.6 Å for Zr", "note": "The lattice lengths are the unstrained crystal's, and the bare levels the strained film's.", "hse06_gap_eV": 1.36, "r2scan_rvv10_gap_without_spin_orbit_coupling_eV": 0.9, "spin_orbit_coupling_included": true, "bare_ionisation_energy_eV": 4.85, "bare_electron_affinity_eV": 3.49}, "fit": "6 cells of Ba₂ZrS₄(001) on 3 of Sc₂Te₃(001), with [1-10] along [110], in 144.8 Å² and 246 atoms; the film is strained by +2.1% and −3.8% in the plane and +0.7% along its normal", "values": {"valence_offset_eV": -1.83, "conduction_offset_eV": -0.8, "work_of_separation_J_per_m2": 0.52, "shortest_distance_across_A": 2.48, "interface_dipole_eV": -1.71, "alignment": "a broken gap (type III), with the lower conduction edge in Ba₂ZrS₄ and the higher valence edge in Sc₂Te₃"}, "standard_errors": {"valence_offset_eV": 0.2, "conduction_offset_eV": 0.2, "interface_dipole_eV": 0.2}, "definitions": {"valence_offset_eV": "The film's valence edge less the substrate's.", "conduction_offset_eV": "The film's conduction edge less the substrate's.", "work_of_separation_J_per_m2": "The energy to part the interface into two relaxed slabs, with the film still strained.", "shortest_distance_across_A": "The shortest distance between an atom of the substrate and one of the film.", "interface_dipole_eV": "How far joining raises the film's levels against the substrate's, from where a common vacuum level puts them.", "standard_errors": "Rough allowances for tied endings, a field in a slab, charge in r²SCAN's bands or a semimetal's gap on the k-mesh. They aren't statistical, and leave out the method's own error."}, "search": ["the learned potential PET-MAD, with D3's dispersion, relaxed 32 placings, and has a work of separation of 0.54 J/m² for this one", "Sc₂Te₃ ends, before relaxing and in one cell of its face, in ScTe₂, Sc₂Te₂ at 2.1 Å", "Ba₂ZrS₄ ends, before relaxing and in one cell of its face, in S, Ba at 0.3 Å, ZrS₂ at 2.6 Å"], "other_endings": [], "bonding": "shortest distance across 2.48 Å (S–Sc, the film's atom first); contacts within 1.17 times their covalent radii and 0.7 Å of both atoms' shortest: S–Sc 2.1 per nm² at 2.48–2.57 Å, Ba–Te 6.2 per nm² at 3.45–3.98 Å", "structure": {"cell_A": [[7.156, 0.0, 0.0], [0.009, 20.238, 0.0], [0.0, 0.0, 60.48]], "symbols": "Te Te Sc Sc Te Te Sc Sc Te Te Te Te Sc Sc Te Te Sc Sc Te Te Te Te Sc Sc Te Te Sc Sc Te Te Te Te Sc Sc Te Te Sc Sc Te Te Te Te Sc Sc Te Te Sc Sc Te Te Te Te Sc Sc Te Te Sc Sc Te Te Te Te Sc Sc Te Te Sc Sc Te Te Te Te Sc Sc Te Te Sc Sc Te Te Te Te Sc Sc Te Te Sc Sc Te Te Te Te Sc Sc Te Te Sc Sc Te Te Te Te Sc Sc Te Te Sc Sc Te Te Te Te Sc Sc Te Te Sc Sc Te Te S Ba Zr S S Ba S S Ba Zr S S Ba S S Ba Zr S S Ba S S Ba Zr S S Ba S S Ba Zr S S Ba S S Ba Zr S S Ba S S Ba Zr S S Ba S S Ba Zr S S Ba S S Ba Zr S S Ba S S Ba Zr S S Ba S S Ba Zr S S Ba S S Ba Zr S S Ba S S Ba Zr S S Ba S S Ba Zr S S Ba S S Ba Zr S S Ba S S Ba Zr S S Ba S S Ba Zr S S Ba S S Ba Zr S S Ba S", "substrate_atoms": 120, "positions_from_the_learned_potential_A": [[7.02, 4.97, 6.99], [2.53, 1.78, 6.99], [4.77, 3.38, 7.54], [3.58, 0.0, 9.04], [6.02, 1.58, 9.24], [3.52, 5.17, 9.25], [1.19, 3.37, 9.04], [4.77, 3.38, 11.23], [2.4, 1.71, 11.16], [7.15, 5.04, 11.16], [3.58, 5.06, 13.24], [5.96, 1.69, 13.24], [1.19, 3.37, 13.27], [4.77, 3.37, 15.29], [7.14, 5.08, 15.3], [2.4, 1.66, 15.3], [2.39, 6.75, 15.31], [1.19, 3.37, 17.33], [5.96, 1.69, 17.35], [3.58, 5.06, 17.35], [2.39, 1.69, 19.42], [0.0, 5.06, 19.42], [0.0, -0.0, 19.45], [1.19, 3.37, 21.47], [3.6, 5.03, 21.48], [5.95, 1.71, 21.48], [5.97, 6.75, 21.49], [2.39, 6.75, 23.51], [7.16, 5.06, 23.53], [2.39, 1.69, 23.53], [6.04, 1.7, 25.53], [3.58, 5.06, 25.54], [5.96, 6.74, 25.61], [0.16, 0.04, 27.59], [2.57, 1.67, 27.73], [0.04, 5.06, 27.67], [4.84, 3.4, 27.59], [4.12, 20.2, 29.63], [3.63, 5.04, 29.62], [6.27, 1.86, 29.51], [2.25, 11.72, 6.99], [4.92, 8.52, 6.99], [0.01, 10.12, 7.54], [5.97, 6.75, 9.04], [1.26, 8.33, 9.24], [5.91, 11.91, 9.25], [3.58, 10.12, 9.04], [0.01, 10.12, 11.23], [4.79, 8.45, 11.16], [2.38, 11.79, 11.16], [5.97, 11.8, 13.24], [1.2, 8.43, 13.24], [3.58, 10.12, 13.27], [7.16, 10.12, 15.29], [2.37, 11.83, 15.3], [4.79, 8.41, 15.3], [4.78, 13.49, 15.31], [3.58, 10.12, 17.33], [1.2, 8.43, 17.35], [5.97, 11.81, 17.35], [4.77, 8.43, 19.42], [2.39, 11.8, 19.42], [2.39, 6.75, 19.45], [3.58, 10.12, 21.47], [5.99, 11.78, 21.48], [1.18, 8.46, 21.48], [1.2, 13.49, 21.49], [4.78, 13.49, 23.51], [2.39, 11.81, 23.53], [4.78, 8.43, 23.53], [1.19, 8.43, 25.54], [5.9, 11.79, 25.53], [1.11, 13.47, 25.61], [2.38, 6.74, 27.63], [4.72, 8.42, 27.66], [2.21, 11.81, 27.71], [7.1, 10.08, 27.59], [5.94, 6.75, 29.66], [5.65, 11.62, 29.49], [1.14, 8.44, 29.62], [4.64, 18.46, 6.99], [0.15, 15.27, 6.99], [2.39, 16.87, 7.54], [1.2, 13.5, 9.04], [3.64, 15.07, 9.24], [1.14, 18.66, 9.25], [5.97, 16.87, 9.04], [2.39, 16.87, 11.23], [0.02, 15.2, 11.16], [4.77, 18.53, 11.16], [1.2, 18.55, 13.24], [3.58, 15.18, 13.24], [5.97, 16.86, 13.27], [2.39, 16.86, 15.29], [4.76, 18.58, 15.3], [0.02, 15.15, 15.3], [0.01, 20.24, 15.31], [5.97, 16.86, 17.33], [3.59, 15.18, 17.35], [1.2, 18.55, 17.35], [7.16, 15.18, 19.42], [4.78, 18.55, 19.42], [4.78, 13.49, 19.45], [5.97, 16.86, 21.47], [1.22, 18.53, 21.48], [3.57, 15.2, 21.48], [3.59, 20.24, 21.49], [0.0, 0.0, 23.51], [4.78, 18.55, 23.53], [0.01, 15.18, 23.53], [3.48, 15.18, 25.56], [1.31, 18.55, 25.56], [3.66, 0.02, 25.62], [4.6, 13.46, 27.58], [6.99, 15.27, 27.62], [4.96, 18.45, 27.61], [2.39, 16.86, 27.72], [0.67, 13.49, 29.62], [1.45, 18.72, 29.69], [3.33, 15.01, 29.69], [2.35, 3.37, 53.49], [5.95, 3.38, 53.07], [2.36, 3.38, 50.94], [0.57, 1.69, 50.9], [0.57, 5.06, 50.9], [5.93, 3.38, 48.65], [2.35, 3.38, 48.31], [5.93, 3.38, 45.56], [2.36, 3.38, 45.23], [5.93, 3.38, 42.97], [0.57, 5.07, 42.97], [0.56, 1.69, 42.97], [2.36, 3.38, 40.71], [5.93, 3.38, 40.38], [2.35, 3.38, 37.63], [5.94, 3.38, 37.3], [2.3, 3.38, 34.94], [3.88, 5.35, 34.9], [4.35, 1.9, 34.95], [5.59, 3.45, 32.52], [2.29, 3.25, 32.48], [2.35, 10.12, 53.49], [5.95, 10.12, 53.07], [2.36, 10.13, 50.94], [0.57, 8.44, 50.9], [0.57, 11.81, 50.9], [5.94, 10.13, 48.65], [2.36, 10.12, 48.31], [5.93, 10.13, 45.56], [2.36, 10.13, 45.23], [5.94, 10.13, 42.97], [0.57, 11.81, 42.97], [0.57, 8.44, 42.97], [2.36, 10.13, 40.71], [5.94, 10.12, 40.38], [2.36, 10.13, 37.63], [5.94, 10.13, 37.3], [2.42, 10.13, 34.94], [4.07, 12.05, 35.03], [4.5, 8.72, 34.85], [6.33, 10.07, 32.5], [2.43, 10.29, 32.48], [5.93, 6.75, 53.49], [2.37, 6.75, 53.07], [5.94, 6.75, 50.94], [4.15, 5.06, 50.9], [4.15, 8.44, 50.9], [2.36, 6.75, 48.65], [5.93, 6.75, 48.31], [2.35, 6.75, 45.56], [5.94, 6.75, 45.23], [2.36, 6.76, 42.97], [4.15, 8.44, 42.97], [4.14, 5.07, 42.97], [5.93, 6.75, 40.71], [2.36, 6.75, 40.38], [5.93, 6.75, 37.63], [2.36, 6.75, 37.3], [5.94, 6.76, 35.11], [0.86, 8.16, 34.89], [0.24, 4.8, 34.87], [2.39, 6.75, 32.49], [5.94, 6.76, 32.17], [2.36, 16.87, 53.49], [5.95, 16.87, 53.07], [2.37, 16.87, 50.94], [0.58, 15.18, 50.9], [0.57, 18.55, 50.9], [5.94, 16.87, 48.65], [2.36, 16.87, 48.31], [5.94, 16.87, 45.56], [2.36, 16.87, 45.23], [5.94, 16.87, 42.97], [0.58, 18.56, 42.97], [0.57, 15.18, 42.97], [2.36, 16.87, 40.71], [5.94, 16.87, 40.38], [2.36, 16.87, 37.63], [5.94, 16.87, 37.3], [2.37, 16.87, 34.95], [3.87, 18.81, 35.1], [4.56, 15.47, 34.72], [6.12, 16.85, 32.12], [2.3, 16.87, 32.54], [5.93, 13.49, 53.49], [2.37, 13.5, 53.07], [5.94, 13.5, 50.94], [4.15, 11.81, 50.9], [4.15, 15.18, 50.9], [2.36, 13.5, 48.65], [5.94, 13.5, 48.31], [2.36, 13.5, 45.56], [5.94, 13.5, 45.23], [2.36, 13.5, 42.97], [4.15, 15.18, 42.97], [4.15, 11.81, 42.97], [5.94, 13.5, 40.71], [2.36, 13.5, 40.38], [5.94, 13.5, 37.63], [2.36, 13.5, 37.3], [6.03, 13.53, 35.22], [0.87, 14.92, 35.09], [0.37, 11.59, 34.97], [2.68, 13.61, 32.8], [6.92, 13.8, 31.86], [5.93, 0.0, 53.49], [2.37, 0.0, 53.07], [5.94, 0.01, 50.94], [4.16, 18.55, 50.9], [4.14, 1.69, 50.9], [2.35, 0.01, 48.65], [5.93, 0.0, 48.31], [2.35, 0.01, 45.56], [5.93, 0.01, 45.23], [2.35, 0.01, 42.97], [4.15, 1.69, 42.97], [4.15, 18.56, 42.97], [5.93, 0.01, 40.71], [2.35, 0.0, 40.38], [5.93, 0.01, 37.63], [2.36, 0.01, 37.3], [5.87, 20.21, 35.21], [0.65, 1.47, 35.01], [0.21, 18.29, 34.79], [2.12, 20.14, 32.81], [5.02, 19.85, 31.87]], "relaxed_positions_A": [[7.02, 4.97, 6.99], [2.53, 1.78, 6.99], [4.77, 3.38, 7.54], [3.58, 0.0, 9.04], [6.02, 1.58, 9.24], [3.52, 5.17, 9.25], [1.19, 3.37, 9.04], [4.77, 3.38, 11.23], [2.4, 1.71, 11.16], [7.15, 5.04, 11.16], [3.58, 5.06, 13.24], [5.96, 1.69, 13.24], [1.19, 3.37, 13.27], [4.77, 3.37, 15.29], [7.14, 5.08, 15.3], [2.4, 1.66, 15.3], [2.39, 6.75, 15.31], [1.19, 3.37, 17.33], [5.96, 1.69, 17.35], [3.58, 5.06, 17.35], [2.39, 1.69, 19.42], [0.0, 5.06, 19.42], [0.0, 0.0, 19.45], [1.19, 3.37, 21.47], [3.6, 5.03, 21.48], [5.95, 1.71, 21.48], [5.97, 6.75, 21.49], [2.39, 6.75, 23.51], [7.16, 5.06, 23.53], [2.39, 1.69, 23.53], [6.03, 1.7, 25.54], [3.59, 5.06, 25.56], [5.96, 6.74, 25.59], [0.17, 0.04, 27.58], [2.58, 1.67, 27.75], [0.05, 5.06, 27.67], [4.84, 3.39, 27.6], [4.11, 20.2, 29.63], [3.64, 5.05, 29.65], [6.27, 1.86, 29.51], [2.25, 11.72, 6.99], [4.92, 8.52, 6.99], [0.01, 10.12, 7.54], [5.97, 6.75, 9.04], [1.26, 8.33, 9.24], [5.91, 11.91, 9.25], [3.58, 10.12, 9.04], [0.01, 10.12, 11.23], [4.79, 8.45, 11.16], [2.38, 11.79, 11.16], [5.97, 11.8, 13.24], [1.2, 8.43, 13.24], [3.58, 10.12, 13.27], [7.16, 10.12, 15.29], [2.37, 11.83, 15.3], [4.79, 8.41, 15.3], [4.78, 13.49, 15.31], [3.58, 10.12, 17.33], [1.2, 8.43, 17.35], [5.97, 11.81, 17.35], [4.77, 8.43, 19.42], [2.39, 11.8, 19.42], [2.39, 6.75, 19.45], [3.58, 10.12, 21.47], [5.99, 11.78, 21.48], [1.18, 8.46, 21.48], [1.2, 13.49, 21.49], [4.78, 13.49, 23.51], [2.39, 11.81, 23.53], [4.78, 8.43, 23.53], [1.18, 8.43, 25.56], [5.9, 11.79, 25.54], [1.11, 13.47, 25.6], [2.38, 6.74, 27.62], [4.72, 8.42, 27.66], [2.2, 11.81, 27.73], [7.08, 10.09, 27.59], [5.96, 6.75, 29.63], [5.65, 11.62, 29.49], [1.12, 8.44, 29.65], [4.64, 18.46, 6.99], [0.15, 15.27, 6.99], [2.39, 16.87, 7.54], [1.2, 13.5, 9.04], [3.64, 15.07, 9.24], [1.14, 18.66, 9.25], [5.97, 16.87, 9.04], [2.39, 16.87, 11.23], [0.02, 15.2, 11.16], [4.77, 18.53, 11.16], [1.2, 18.55, 13.24], [3.58, 15.18, 13.24], [5.97, 16.86, 13.27], [2.39, 16.86, 15.29], [4.76, 18.58, 15.3], [0.02, 15.15, 15.3], [0.01, 20.24, 15.31], [5.97, 16.86, 17.33], [3.59, 15.18, 17.35], [1.2, 18.55, 17.35], [7.16, 15.18, 19.42], [4.78, 18.55, 19.42], [4.78, 13.49, 19.45], [5.97, 16.86, 21.47], [1.22, 18.53, 21.48], [3.57, 15.2, 21.48], [3.59, 20.24, 21.49], [0.0, 0.0, 23.51], [4.78, 18.55, 23.53], [0.01, 15.18, 23.53], [3.48, 15.18, 25.57], [1.3, 18.55, 25.57], [3.66, 0.02, 25.61], [4.6, 13.45, 27.58], [6.99, 15.27, 27.62], [4.95, 18.45, 27.61], [2.39, 16.86, 27.72], [0.68, 13.5, 29.61], [1.45, 18.73, 29.69], [3.33, 15.0, 29.69], [2.35, 3.37, 53.5], [5.95, 3.38, 53.07], [2.36, 3.38, 50.95], [0.57, 1.69, 50.91], [0.57, 5.06, 50.91], [5.94, 3.38, 48.65], [2.36, 3.38, 48.32], [5.94, 3.38, 45.57], [2.36, 3.38, 45.24], [5.94, 3.38, 42.98], [0.57, 5.06, 42.98], [0.57, 1.69, 42.98], [2.36, 3.38, 40.72], [5.94, 3.38, 40.39], [2.36, 3.38, 37.64], [5.94, 3.38, 37.3], [2.3, 3.38, 34.9], [3.88, 5.34, 34.92], [4.33, 1.9, 34.99], [5.59, 3.44, 32.51], [2.28, 3.21, 32.48], [2.36, 10.12, 53.5], [5.95, 10.12, 53.07], [2.37, 10.13, 50.95], [0.58, 8.44, 50.91], [0.57, 11.81, 50.91], [5.94, 10.12, 48.65], [2.36, 10.12, 48.32], [5.94, 10.12, 45.57], [2.36, 10.13, 45.24], [5.94, 10.13, 42.98], [0.58, 11.81, 42.98], [0.57, 8.44, 42.98], [2.36, 10.12, 40.72], [5.94, 10.12, 40.39], [2.36, 10.12, 37.64], [5.94, 10.13, 37.3], [2.43, 10.13, 34.9], [4.08, 12.04, 35.04], [4.49, 8.72, 34.88], [6.33, 10.07, 32.5], [2.46, 10.31, 32.48], [5.93, 6.75, 53.5], [2.37, 6.75, 53.07], [5.94, 6.75, 50.95], [4.15, 5.06, 50.91], [4.15, 8.44, 50.91], [2.36, 6.75, 48.65], [5.94, 6.75, 48.32], [2.36, 6.75, 45.57], [5.94, 6.75, 45.24], [2.36, 6.76, 42.98], [4.15, 8.44, 42.98], [4.15, 5.07, 42.98], [5.94, 6.75, 40.72], [2.36, 6.75, 40.39], [5.94, 6.75, 37.64], [2.36, 6.75, 37.3], [5.94, 6.76, 35.07], [0.86, 8.16, 34.91], [0.24, 4.8, 34.89], [2.39, 6.75, 32.47], [5.94, 6.75, 32.2], [2.36, 16.87, 53.5], [5.96, 16.87, 53.07], [2.37, 16.87, 50.95], [0.58, 15.18, 50.91], [0.58, 18.55, 50.91], [5.94, 16.87, 48.65], [2.36, 16.87, 48.32], [5.94, 16.87, 45.57], [2.37, 16.87, 45.24], [5.94, 16.87, 42.98], [0.58, 18.56, 42.98], [0.57, 15.18, 42.98], [2.37, 16.87, 40.72], [5.94, 16.87, 40.39], [2.36, 16.87, 37.64], [5.95, 16.87, 37.3], [2.38, 16.87, 34.94], [3.87, 18.8, 35.11], [4.56, 15.47, 34.75], [6.11, 16.86, 32.16], [2.3, 16.86, 32.55], [5.94, 13.49, 53.5], [2.38, 13.5, 53.07], [5.95, 13.5, 50.95], [4.16, 11.81, 50.91], [4.15, 15.18, 50.91], [2.36, 13.5, 48.65], [5.94, 13.5, 48.32], [2.36, 13.5, 45.57], [5.94, 13.5, 45.24], [2.36, 13.5, 42.98], [4.16, 15.18, 42.98], [4.15, 11.81, 42.98], [5.94, 13.5, 40.72], [2.36, 13.5, 40.39], [5.94, 13.5, 37.64], [2.37, 13.5, 37.3], [6.03, 13.53, 35.2], [0.87, 14.93, 35.11], [0.39, 11.6, 35.0], [2.68, 13.62, 32.79], [6.92, 13.78, 31.9], [5.93, 0.0, 53.5], [2.37, 0.0, 53.07], [5.94, 0.01, 50.95], [4.16, 18.55, 50.91], [4.15, 1.69, 50.91], [2.36, 0.01, 48.65], [5.94, 0.0, 48.32], [2.36, 0.01, 45.57], [5.94, 0.01, 45.24], [2.36, 0.01, 42.98], [4.15, 1.69, 42.98], [4.15, 18.56, 42.98], [5.94, 0.01, 40.72], [2.36, 0.0, 40.39], [5.93, 0.01, 37.64], [2.36, 0.01, 37.3], [5.87, 20.21, 35.2], [0.64, 1.47, 35.03], [0.21, 18.29, 34.82], [2.1, 20.13, 32.8], [5.03, 19.89, 31.92]], "largest_force_eV_per_A": 0.051}, "notes_on_the_results": {"warnings": ["r²SCAN all but closes Sc₂Te₃'s gap, so its edges are less sure.", "The slab of Ba₂ZrS₄ carries a field, by which its levels are put 0.19 eV lower at the interface than in its middle. The values are less sure for that.", "In r²SCAN's narrower gaps the two crystals' bands overlap, so charge that passes between them may make the offsets too small.", "The crystals have begun to react or mix, and the values include that. These atoms have lost at least half of their shortest bonds to their own crystal, and are bonded to the other: 2 S of Ba₂ZrS₄ (from Zr to Sc)."]}, "run_times": ["structure search with the learned potential PET-MAD and D3 (246 atoms): 227 s on 16 vCPUs (Intel Xeon).", "r²SCAN+rVV10 potentials and edges of a bulk crystal in our DFT code, 2 runs (7 to 20 atoms): 7 to 26 s each on 16 vCPUs (AMD EPYC, Intel Xeon).", "HSE06 band edges of a bulk crystal in our DFT code (20 atoms): 36 s on 60 vCPUs (AMD EPYC).", "HSE06 band edges of a bulk crystal in our DFT code (7 atoms): 10 s on 16 vCPUs (AMD EPYC).", "r²SCAN+rVV10 relaxation of a slab in our DFT code, 3 runs (120 to 246 atoms): 119 to 1,956 s each on 16 vCPUs (AMD EPYC, Intel Xeon).", "r²SCAN+rVV10 single point of a slab in our DFT code (246 atoms): 502 s on 60 vCPUs (Intel Xeon).", "r²SCAN+rVV10 single point of a slab in our DFT code, 2 runs (120 to 126 atoms): 235 to 251 s each on 16 vCPUs (Intel Xeon)."]}